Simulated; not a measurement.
{"formula": "SrCuSn", "space_group": "Imm2", "property": "Bader charges", "method": {"name": "r²SCAN, with Bader's analysis of the density", "program": "our DFT code", "known_error": "In our tests on over 100 crystals, our DFT code's and VASP's mean charges of an element differed by 0.01 e in the median, and by about 0.3 e at most, in perchlorates, where our DFT code's match a calculation with all the electrons."}, "notes": ["A Bader charge is not an oxidation state: in a salt it's usually smaller, and in an alloy it also counts how the atoms share the space.", "Our own script averages the atoms' charges, and gives any maximum of the density on a bond between two like atoms of a non-metal or metalloid to those atoms.", "Electrons between the atoms, as in an electride, count as an atom's unless the density has a maximum there.", "The values leave out spin–orbit coupling."], "structure": {"cell": {"a": 4.702, "b": 23.51, "c": 8.062}, "sites": [["Sr", "2a", 0, 0, 0], ["Sr", "2b", 0, 0.5, 0.0935], ["Sr", "4d", 0, 0.1643, 0.0946], ["Sr", "4d", 0, 0.3293, 0.0028], ["Cu", "4d", 0, 0.0731, 0.3861], ["Cu", "4d", 0, 0.2281, 0.7173], ["Cu", "4d", 0, 0.3946, 0.3816], ["Sn", "4d", 0, 0.1032, 0.7114], ["Sn", "4d", 0, 0.2698, 0.3859], ["Sn", "4d", 0, 0.4351, 0.7157]], "relaxed_in": "r²SCAN", "starting_structure": "a guess, made by putting other elements into another crystal's structure, and relaxing or resizing it with learned potentials"}, "values": {"mean_charges_e": {"Sr": 1.34, "Cu": -0.51, "Sn": -0.83}, "mean_basin_volumes_Å3": {"Sr": 19.6, "Cu": 21.7, "Sn": 32.9}}, "ground_state": {"method": "r²SCAN", "program": "our DFT code", "energy_above_hull_meV_per_atom": 81, "magnetic_order": "none"}, "run_times": {"this_property": ["Our DFT code, r²SCAN single point with Bader charges (18 atoms, 240 k-points): 26 s on 16 vCPUs (AMD EPYC)."]}}